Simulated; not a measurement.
{"material": "P4₂/mnm PbO₂(110) on Pnma K₂SO₄(010)", "family": "junctions of semiconductors and insulators", "design": {"substrate": "K2SO4", "film": "PbO2", "fit": 1}, "method": "Our DFT code. r²SCAN+rVV10 with PAW at 480 eV and a dipole correction, on two stoichiometric slabs that meet at one interface, in vacuum. A metal's slab is about 12 Å thick, and another's about 18 to 22 Å, or less in the densest crystals. The learned potential PET-MAD, with D3, thins the strained film, relaxes each slab's far face, and searches the placings of a few stored endings. It moves a magnetic metal, and some other magnets, only as a whole, and those thin as a usual metal does. For up to three pairs of endings, DFT then relaxes up to 6 Å on each side of the interface, with the rest of the film rigid, and the same atoms of each slab alone. The values are those of the pair with the highest work of separation less the cost of its two cuts, which is the potential's less what the bare slabs gain in DFT. Band edges are the unstrained bulk crystals' in HSE06, plus spin–orbit shifts from r²SCAN in VASP where an element is as heavy as Cu (in a magnet, only with Se, Br, Te or I). They are lined up by the atoms' potentials in each slab's middle, and followed to the interface along any field there. Where a metal's carriers enter r²SCAN's own bands, they are read just behind the relaxed atoms. The crystals were relaxed once beforehand in VASP's r²SCAN+rVV10, and PET-MAD ranked their faces.", "check_against_measurements": {"summary": "The valence offsets were compared with published measurements on 103 pairs, whatever face was measured, and the conduction offsets on 40, many of them derived from measured gaps. They were 0.91 and 0.93 eV off (root mean square). Half of the valence offsets were within 0.38 eV, but 19 missed by over 1 eV, and the worst by 3.9 eV. Sorted afterwards, those with a face that is said to be made neutral by a partly filled plane, or with a warning of a field, did no better than predicting no change, and those with a gap of over 6 eV were about 1.2 eV off. The work and the dipole are unchecked. About a fifth of the library was added after this comparison: most of its magnets, ordered alloys and semimetals, every crystal of over 24 atoms, and those with Pr, Nd or a noble gas.", "properties": {"valence offset": {"bar": "missed, with a mean error in a change of 0.92 eV, against a bar of 0.35 and 1.76 for predicting no change", "least_change_taken_as_resolved": "0.95 eV"}, "conduction offset": {"bar": "missed, with a mean error in a change of 0.70 eV, against a bar of 0.35 and 1.42 for predicting no change", "least_change_taken_as_resolved": "0.95 eV"}}}, "no_result": "PbO₂ has no gap in HSE06 with spin–orbit coupling.", "run_times": ["r²SCAN+rVV10 potentials and edges of a bulk crystal in our DFT code, 2 runs (6 to 28 atoms): 11 to 19 s each on 16 vCPUs (AMD EPYC, Intel Xeon).", "HSE06 band edges of a bulk crystal in our DFT code (28 atoms): 6 s on 60 vCPUs (AMD EPYC).", "HSE06 band edges of a bulk crystal in our DFT code (6 atoms): 9 s on 16 vCPUs (AMD EPYC).", "structure search with the learned potential PET-MAD and D3 (224 atoms): 580 s on 16 vCPUs (AMD EPYC)."]}